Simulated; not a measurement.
{"formula": "Sr5Pa3O12", "space_group": "P-62m", "property": "magnetic ordering temperature, exchange couplings and magnons", "method": {"name": "r²SCAN linear response, with a classical Monte Carlo", "program": "The DFT code and UppASD 6.0.2", "known_error": "Our tests had too few crystals with such spins to give its error, but a weak ferromagnet's temperature can be over ten times too high."}, "notes": ["These values belong to the calculated collinear order, which may well not be the real one, and another order would have others.", "The spins are turned slightly, with all the electrons free to relax, and the energy is mapped on E = −Σ J e·e over pairs of unit vectors, so a positive J favours parallel spins.", "The response is on a k-mesh of 350 points, with 212 empty bands and a smearing of 0.1 eV.", "The Curie–Weiss temperature is much rougher than an ordering temperature, and can have the wrong sign where couplings compete.", "The remaining notes are on the crystal's structure and ground state.", "Few compounds of Pa have been made, so a missing competing phase is likelier than usual.", "r²SCAN can give a metal moments that are too large, or that the real one lacks, and can choose the wrong order."], "caution": "Some of these results are doubtful; see the notes after them.", "structure": {"cell": {"a": 10.179, "c": 3.619}, "sites": [["Sr", "2c", "1/3", "2/3", 0], ["Sr", "3f", 0.2849, 0, 0], ["Pa", "3g", 0.656, 0, 0.5], ["O", "3f", 0.5264, 0, 0], ["O", "3f", 0.7922, 0, 0], ["O", "6k", 0.2052, 0.4468, 0.5]], "relaxed_in": "r²SCAN", "starting_structure": "a guess, made by putting other elements into another crystal's structure, and relaxing or resizing it with learned potentials"}, "values": {"curie_temperature_K": null}, "ground_state": {"method": "r²SCAN", "program": "dft", "energy_above_hull_meV_per_atom": 0, "magnetic_order": "ferromagnetic", "kind_of_order_is_decided_in_this_method": false}, "notes_on_the_results": {"notes": ["Because of the f moments of Pa, none of the figures below is given as a value.", "No d or f shell in it has a moment of over 0.25 μB, so the model takes the atoms with the largest moments for its spins. Such moments needn't act as rigid spins, so its temperatures may be far off.", "An oxide or a halide without a gap is often a false metal, whose couplings can be far from the real crystal's.", "In this calculation it is a metal. Its spins are Pa 0.33 μB, with what they induce around them. Spin–orbit coupling is left out, and the functional describes the f moments of Pa badly, so what follows may be far from the truth.", "The chief couplings in meV, each with the first atom's number of such neighbours: Pa–Pa +7.91 (2 at 3.62 Å), +0.13 (4 at 5.78 Å), +0.15 (2 at 6.07 Å).", "All of one atom's couplings add up to: Pa +16.4 meV. The model fades them out between 7 and 14 Å, and each sum is of the faded ones, though the chief couplings are given whole.", "In the model this order is stable against every small turn, so no spiral, canting or other order lies lower.", "In a classical Monte Carlo (UppASD) it orders at 19 K, against 63 K in mean field. Moments this small change their size as they turn, which the model leaves out, so the temperatures may be wrong by a factor of two or more. The Curie–Weiss temperature is +63 K.", "Magnons, by UppASD's linear spin-wave theory without anisotropy: their band is 197 meV wide, and the stiffness D of ħω = Dq² is 92 meV Å², the geometric mean of three principal values that run from 37 to 580. That is an exchange stiffness A of 0.11 pJ/m. The higher magnons would be broadened by the electrons' spin flips. The model holds these small moments at a fixed size, so its magnons may be far off.", "The remaining notes are on the crystal's structure and ground state.", "The magnetic order is undecided, since the lowest states are too close to rank with confidence.", "r²SCAN puts the filled 5f levels of protactinium too high and the empty ones too low, which can close a gap, and then makes its magnetic order unreliable. Such salts are usually insulators, so the real crystal may well have a gap."]}, "run_times": {"this_property": ["r²SCAN single point (20 atoms, 72 k-points, spin-polarised, light settings): 37 s on 4 vCPUs (Intel Xeon).", "r²SCAN single point with exchange couplings (20 atoms, 350 k-points, spin-polarised): 29 min on 32 vCPUs (Intel Xeon).", "UppASD, classical Heisenberg Monte Carlo temperature scan with the model's ground state and spin waves (3 spins and 162 couplings per cell, supercells of some thousands of spins): 24 s on 16 vCPUs (AMD EPYC).", "Together these used 16 vCPU-hours."]}}